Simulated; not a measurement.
{"title": "Diffusion of Nb through WSi₂, as an interstitial", "series": ["Guests in WSi₂, between the sites", "Nb in silicides, between the sites"], "method": "Plane-wave PAW DFT in our DFT code, in a neutral periodic cell of the ideal crystal, of fixed size, at 0 K, with no zero-point energy or spin–orbit coupling. The learned potential PET-OMat-S 1.0 proposed starting structures, and gives none of the values. r²SCAN relaxed them with quicker settings: a 2×2×2 k-mesh, a smearing of 0.2 eV, coarser grids, larger cores for a host's late metals, and plane waves that fade out around 390 eV. r²SCAN's energies are single points at those structures, on a 5×5×5 mesh (interpolated from a coarser one) with that cutoff at 390 eV and a search for lower electronic and magnetic states, and are extrapolated from a smearing of 0.1 eV to none. PBEsol, RPBE and optB86b-vdW gave single points on the coarse mesh, with spin only where r²SCAN has moments and with those structures stretched to each one's own lattice, and take r²SCAN's correction for the mesh.", "search": "The potential found 12 forms and tried 50 paths between them. r²SCAN then made 14 relaxations, screened the saddles that could matter by single points, and made 10 climbing-image elastic bands, from bent starts. No saddle's vibrations were calculated. The search lets the guest push out a host atom that stays near, but adds no other defect to the ideal crystal. This is diffusion through the perfect lattice, while in a real film grain boundaries are often much faster.", "definitions": "The migration barrier is the highest saddle of the lowest path found on which the guest can travel without end, over the defect's lowest form. The highest saddle over the guest's own element is the solution energy plus the barrier. The guest comes from body-centred cubic Nb. A relaxation volume is by how much the defect would swell the crystal at a fixed shape (which the bulk modulus also assumes), and directions are on the conventional cell's three axes.", "known_errors": "Interstitials' barriers in compounds haven't been checked against measurements. In tests, a final mesh 1.6 times as dense moved 9 barriers by 0.01 eV on average (0.4% of their size, and 0.03 eV at most), and 21 vacancies' formation energies by 0.03 eV on average (1.4% of their size, and 0.13 eV at most). Cells of twice the size moved 14 barriers by 0.09 eV on average (3.0% of their size, and 0.39 eV at most), and 12 vacancies' formation energies by 0.07 eV on average (2.3% of their size, and 0.29 eV at most). VASP in our DFT code's place moved 7 barriers by 0.01 eV on average (0.3% of their size, and 0.02 eV at most), and 4 vacancies' formation energies by 0.01 eV on average (0.3% of their size, and 0.02 eV at most). The search can miss a lower path or form. Of 53 routes that a test searched again, twice as hard and with other potentials, 4 ended with a saddle or a resting form over 0.1 eV lower, and 2 with one that much higher, by up to 23% of the barrier. ", "host": {"name": "WSi₂", "structure": "tetragonal MoSi₂ type", "space_group": "I4/mmm (139)", "r²SCAN lattice constants, Å": [3.212, 3.212, 7.804], "r²SCAN bulk modulus, GPa": 234, "supercell": "192 sites, at least 15.03 Å from their images", "formation energy, eV per atom": {"r²SCAN": -0.31, "PBEsol": -0.45, "RPBE": -0.3, "optB86b-vdW": -0.31}, "r²SCAN mean Bader charges, e": {"W": 0.09, "Si": -0.04}, "r²SCAN chemical potentials, in eV from the pure elements'": {"W-rich": {"W": 0.0, "Si": -0.47}, "Si-rich": {"W": -0.94, "Si": 0.0}}}, "values": {"migration barrier, eV": {"r²SCAN": 1.96, "PBEsol": 1.82, "RPBE": 1.89, "optB86b-vdW": 1.87}, "solution energy, eV": {"r²SCAN": 7.81, "PBEsol": 7.72, "RPBE": 7.24, "optB86b-vdW": 7.27}, "highest saddle over the guest's own element, eV": {"r²SCAN": 9.76, "PBEsol": 9.53, "RPBE": 9.13, "optB86b-vdW": 9.14}, "directions": "That barrier is for travel within the (0 0 1) plane or any equivalent.", "migration barrier in all three dimensions (an upper bound), eV": {"r²SCAN": 3.99, "PBEsol": 3.66, "RPBE": 3.56, "optB86b-vdW": 3.55}, "with the guest never resting on a host atom's site": {"lowest such form over the lowest of all, eV": {"r²SCAN": 0.59, "PBEsol": 0.6, "RPBE": 0.61, "optB86b-vdW": 0.6}, "migration barrier from that form, eV": {"r²SCAN": 1.37, "PBEsol": 1.38, "RPBE": 1.36, "optB86b-vdW": 1.35}}, "agreement": "r²SCAN, PBEsol, RPBE and optB86b-vdW put the migration barrier from 1.82 to 1.96 eV, a spread of 7% of r²SCAN's value."}, "rates": {"about": "Each is log₁₀ of a rate in s⁻¹, as ν exp(−E/kT) with that functional's energy. ν is 3.6 THz, the frequency in a sine-shaped well of the limiting hop's r²SCAN height, length and mass. That leaves out the entropy and the number of equivalent hops, which can add two or more decades, and an error of 0.1 eV is 0.75 decades at 400 °C.", "one interstitial's passages over the highest saddle": {"100 °C": {"r²SCAN": -13.8, "PBEsol": -12.0, "RPBE": -13.0, "optB86b-vdW": -12.8}, "400 °C": {"r²SCAN": -2.1, "PBEsol": -1.1, "RPBE": -1.6, "optB86b-vdW": -1.5}, "800 °C": {"r²SCAN": 3.4, "PBEsol": 4.0, "RPBE": 3.7, "optB86b-vdW": 3.8}}}, "the lowest form, in r²SCAN": {"form": "The guest is on a site of W, 0.06 Å from its centre. Empty or shared site: Si (2.6 Å from the guest). An atom of Si (2.5 Å from the guest) lies off the sites, 2.18 Å from an atom of Si. An atom of W (3.3 Å from the guest) lies off the sites, 2.37 Å from an atom of Si.", "guest's nearest atoms' distances, Å": {"Si": [2.49, 2.63, 2.64, 2.65, 2.65, 2.66, 2.66, 2.66, 2.67, 2.79], "W": [3.22]}, "guest's moment, μB": 0.0, "relaxation volume, Å³": 31.2, "atoms around the guest (x y z from it, Å)": "Si 0.21 1.63 -1.87; Si 1.62 -1.68 -1.21; Si -1.68 -1.64 -1.22; Si -1.63 -1.60 1.34; Si 1.65 1.63 1.29; Si 0.00 0.01 2.66; Si 1.59 -1.63 1.37; Si -1.62 1.62 1.35; Si -0.02 -0.42 -2.64; Si -1.93 1.61 -1.20; W -0.03 -3.22 0.05; W -3.26 -0.01 0.07; W 2.51 1.61 -1.32; W -0.01 3.27 0.01; W 3.30 -0.22 0.17"}, "the highest saddle, in r²SCAN": {"on a hop in which": "the guest moves 2.0 Å, an atom of Si moves 1.65 Å and an atom of Si moves 1.65 Å", "guest's nearest atoms' distances, Å": {"Si": [2.26, 2.26, 2.65, 2.65, 2.72, 2.72], "W": [2.52, 2.52]}, "guest's moment, μB": 0.0, "relaxation volume, Å³": 31.8, "atoms around the guest (x y z from it, Å)": "Si 2.01 0.98 -0.32; Si -2.01 -0.98 0.32; W -0.96 -0.96 -2.12; W 0.96 0.96 2.12; Si 0.73 -2.46 -0.69; Si -0.73 2.46 0.69; Si -2.42 0.99 -0.75; Si 2.42 -0.99 0.75; W -0.78 2.43 -1.97; W 0.78 -2.43 1.97; W 2.43 -0.81 -1.97; W -2.43 0.81 1.97; Si 0.78 0.79 -3.14; Si -0.78 -0.79 3.14"}, "path": {"about": "Energies here are r²SCAN's with the quicker settings, over form A, which is the lowest with the final ones. These hops can be repeated without end, and each round advances the guest by 1.61 Å along [1 0 0] on average.", "forms": {"A": {"energy, eV": 0.0, "form": "The guest is on a site of W, 0.06 Å from its centre. Empty or shared site: Si (2.6 Å from the guest). An atom of Si (2.5 Å from the guest) lies off the sites, 2.18 Å from an atom of Si. An atom of W (3.3 Å from the guest) lies off the sites, 2.37 Å from an atom of Si."}, "B": {"energy, eV": 0.55, "form": "The guest lies off the sites, 0.84 Å from the nearest. Empty or shared site: Si (0.8 Å from the guest). An atom of Si (2.4 Å from the guest) lies off the sites, 2.18 Å from an atom of Si."}}, "hops": [{"from": "B", "to": "B", "in which": "the guest moves 2.0 Å, an atom of Si moves 1.65 Å and an atom of Si moves 1.65 Å", "top, eV": 1.97}]}, "run_times": ["r²SCAN relaxation of the perfect supercell, in our DFT code (192 atoms): 130 s on 16 vCPUs (AMD EPYC).", "r²SCAN single points at the full cutoff, on the fine mesh with a search for lower electronic states, and on the coarse mesh, in our DFT code (192 atoms): 956 s on 32 vCPUs (AMD EPYC).", "single points in PBEsol, RPBE, optB86b-vdW, in our DFT code (192 atoms): 189 s on 8 vCPUs (AMD EPYC).", "relaxations of a reference crystal or molecule in each functional, in our DFT code, 8 runs (1 to 8 atoms): 4 to 53 s each on 8 vCPUs (AMD EPYC).", "a search for forms and paths with the learned potential PET-OMat-S 1.0, which only proposes structures, 2 runs (193 atoms): 1,267 to 1,717 s each on 8 vCPUs (AMD EPYC).", "a stretch of the search for the lowest path, which is many r²SCAN relaxations and elastic bands, in our DFT code, 8 runs (193 atoms): 2,757 to 4,076 s each on 16 vCPUs (Intel Xeon).", "a stretch of the search for the lowest path, which is many r²SCAN relaxations and elastic bands, in our DFT code (193 atoms): 275 s on one H100.", "r²SCAN single points at the full cutoff, on the fine mesh with a search for lower electronic states, and on the coarse mesh, in our DFT code, 5 runs (193 atoms): 48 to 57 s each on one H100.", "single points in PBEsol, RPBE, optB86b-vdW, in our DFT code (193 atoms): 44 s on one H100."]}